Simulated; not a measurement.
{"title": "Ordered monolayers of R–SH (R = 11-hydroxyundecyl) on bare Cu(111)", "method": "Plane-wave PAW DFT in VASP 6.6.1, at 0 K with no vibrations. rev-vdW-DF2 relaxed the structures, and r²SCAN+rVV10, optB88-vdW and BEEF-vdW are single points on those. The three vdW-DFs use VASP's recommended PAW datasets at 500 eV, and r²SCAN+rVV10 harder ones at 600 eV. The single points have real-space projectors, a dipole correction and on a metal a finer mesh of k-points than the relaxations. Smearing is Gaussian, of 0.15 eV on a metal and otherwise 0.03, and energies are extrapolated to none. At each density, rigid molecules with extended chains were packed from random starts, the learned potential PET-MAD-S with D3 relaxed and varied the best of those, and DFT relaxed the lowest few. The free molecule is the lowest of up to four conformers, with its chain extended.", "known_errors": "This kind of calculation missed our marks against measured monolayers, each of which was compared at its measured density, or else at the one with the lowest energy per molecule. For 33 layers the change of work function was off by 0.5 to 0.6 eV (69 to 87%, by the functional), mostly too negative, which is about as poor as guessing one value. Only 8 of those were measured from a clean face, and there rev-vdW-DF2 was off by 0.4 eV (56%). The tilts of 22 were off by 23° (109%), mostly too large. The thicknesses of 13 were off by 18%, and the densities of 18 by 19%, both mostly too small. The energies are unchecked. A second, harder search of 55 random layers found a packing over 0.1 eV lower for 3 of them, by up to 0.3 eV (16%). It moved their changes of work function, which depend strongly on the packing, by about 0.14 eV (12%) on average, and by up to 1.6 eV. Finer k-points moved 16 layers' energies by at most 0.02 eV (0.3% on average). The layer is a perfect crystal with at most three molecules in its cell, on a flat face. So small a cell can space the heads unevenly, which overstates a layer's crowding. A real layer has disordered chains, domains and pinholes, and may rebuild the face, as thiolates do on Cu, Ag and Au by binding adatoms. The search started from the stated form of the head, with acidic protons free to move, so another form may be lower. No barrier to forming the layer, or to its falling apart, was calculated. The energies leave out the entropy that a gas loses on binding, and any solvent, so they don't by themselves say which density forms. ", "face": {"name": "bare Cu(111)", "made": "The slab was cut from the bulk crystal, with 4 atomic layers. The lowest 2 are held at the bulk's places. It keeps the lattice constants of r²SCAN+rVV10, and was relaxed again in each layer's own cell."}, "molecule": {"formula": "C₁₁H₂₄OS", "smiles": "SCCCCCCCCCCCO", "R": "11-hydroxyundecyl"}, "equation": "R–SH → RS* + ½ H₂", "notation": "* marks what is on the face, and a negative energy is downhill from the clean face and the gas. A tilt is from the face's normal, and the thickness runs from the clean face's highest atom to each molecule's highest, both other than H, and is averaged over the cell's molecules. The change of work function is that of the vacuum level over the face, against that under the slab.", "layers": [{"molecules_per_nm²": 5.21, "area_per_molecule_Å²": 19.2, "molecules_in_the_cell": 2, "k_points": "5×10", "energy_of_the_equation_per_molecule_eV": {"rev-vdW-DF2": -2.12, "r²SCAN+rVV10": -2.35, "optB88-vdW": -2.48, "BEEF-vdW": -1.42}, "energy_per_area_in_rev-vdW-DF2_eV_per_nm²": -11.1, "work_function_of_the_clean_slab_eV": {"rev-vdW-DF2": 5.07, "r²SCAN+rVV10": 4.95, "optB88-vdW": 5.09, "BEEF-vdW": 4.99}, "tilt_of_each_tail_degrees": [25, 25], "thickness_Å": 15.6, "gauche_bonds_within_the_cell's_tails": 0, "each_molecule's_bonds_to_the_face_Å": ["S–Cu 2.27, S–Cu 2.28, S–Cu 2.69", "S–Cu 2.33, S–Cu 2.37, S–Cu 2.45"], "packings_relaxed_with_the_potential": 80, "DFT's_other_packings_above_it_eV_per_molecule": [0.04, 0.24]}, {"molecules_per_nm²": 4.55, "area_per_molecule_Å²": 22.0, "molecules_in_the_cell": 1, "k_points": "9×9", "energy_of_the_equation_per_molecule_eV": {"rev-vdW-DF2": -2.07, "r²SCAN+rVV10": -2.28, "optB88-vdW": -2.45, "BEEF-vdW": -1.48}, "energy_per_area_in_rev-vdW-DF2_eV_per_nm²": -9.4, "work_function_of_the_clean_slab_eV": {"rev-vdW-DF2": 5.08, "r²SCAN+rVV10": 4.96, "optB88-vdW": 5.09, "BEEF-vdW": 4.98}, "tilt_of_each_tail_degrees": [39], "thickness_Å": 13.9, "gauche_bonds_within_the_cell's_tails": 0, "each_molecule's_bonds_to_the_face_Å": ["S–Cu 2.29, S–Cu 2.29"], "packings_relaxed_with_the_potential": 56, "DFT's_other_packings_above_it_eV_per_molecule": [0.01, 0.06]}, {"molecules_per_nm²": 3.64, "area_per_molecule_Å²": 27.4, "molecules_in_the_cell": 1, "k_points": "7×10", "energy_of_the_equation_per_molecule_eV": {"rev-vdW-DF2": -2.1, "r²SCAN+rVV10": -2.4, "optB88-vdW": -2.46, "BEEF-vdW": -1.38}, "energy_per_area_in_rev-vdW-DF2_eV_per_nm²": -7.6, "work_function_of_the_clean_slab_eV": {"rev-vdW-DF2": 5.07, "r²SCAN+rVV10": 4.95, "optB88-vdW": 5.08, "BEEF-vdW": 4.99}, "tilt_of_each_tail_degrees": [54], "thickness_Å": 10.9, "gauche_bonds_within_the_cell's_tails": 0, "each_molecule's_bonds_to_the_face_Å": ["S–Cu 2.27, S–Cu 2.29"], "packings_relaxed_with_the_potential": 60, "DFT's_other_packings_above_it_eV_per_molecule": [0.01, 0.07]}], "between_the_densities": {"molecules_per_nm²_with_the_lowest_energy_per_molecule": {"rev-vdW-DF2": 5.21, "r²SCAN+rVV10": 3.64, "optB88-vdW": 5.21, "BEEF-vdW": 4.55}, "one_density_is_within_0.05_eV_of_the_lowest_in_every_method": false, "energy_of_each_added_molecule_eV": {"from 3.64 to 4.55 per nm²": {"rev-vdW-DF2": -1.9, "r²SCAN+rVV10": -1.8, "optB88-vdW": -2.4, "BEEF-vdW": -1.9}, "from 4.55 to 5.21 per nm²": {"rev-vdW-DF2": -2.5, "r²SCAN+rVV10": -2.9, "optB88-vdW": -2.7, "BEEF-vdW": -1.0}}, "note": "An added molecule's energy is a small difference between two layers, which magnifies their errors several times."}, "structure_of_one_layer": {"molecules_per_nm²": 4.55, "cell_Å": [[5.035, 0.0, 0.0], [2.518, 4.36, 0.0], [0.0, 0.0, 42.0]], "atoms_Å": ["Cu 3.78 3.63 1.00 held", "Cu 5.04 2.91 3.06 held", "Cu 6.31 2.17 5.12", "Cu 2.55 1.45 7.30", "Cu 2.52 1.45 1.00 held", "Cu 3.78 0.73 3.06 held", "Cu 5.05 -0.01 5.13", "Cu 3.81 3.59 7.31", "Cu 6.29 3.63 1.00 held", "Cu 2.52 2.91 3.06 held", "Cu 3.77 2.18 5.18", "Cu 5.06 1.44 7.15", "Cu 5.04 1.45 1.00 held", "Cu 1.26 0.73 3.06 held", "Cu 2.51 0.00 5.12", "Cu 6.32 3.62 7.12", "S 4.32 4.78 9.20", "C 5.84 4.20 10.10", "C 5.52 3.44 11.37", "C 6.81 3.04 12.09", "C 6.60 2.28 13.39", "C 7.92 1.92 14.08", "C 7.75 1.17 15.39", "C 9.08 0.82 16.06", "C 8.92 0.06 17.38", "C 10.25 -0.29 18.04", "C 10.09 -1.08 19.34", "C 11.42 -1.42 19.98", "O 11.18 -2.32 21.07", "H 6.45 3.57 9.43", "H 6.43 5.11 10.32", "H 4.94 2.53 11.12", "H 4.88 4.05 12.03", "H 7.43 2.44 11.39", "H 7.40 3.96 12.29", "H 5.98 2.88 14.08", "H 6.03 1.36 13.19", "H 8.49 2.85 14.26", "H 8.54 1.33 13.39", "H 7.18 0.23 15.21", "H 7.13 1.76 16.09", "H 9.65 1.75 16.25", "H 9.70 0.23 15.36", "H 8.30 0.64 18.08", "H 8.36 -0.88 17.19", "H 10.81 0.65 18.24", "H 10.87 -0.86 17.33", "H 9.55 -2.02 19.13", "H 9.47 -0.51 20.05", "H 11.93 -0.50 20.33", "H 12.09 -1.90 19.23", "H 12.00 -2.43 21.57"]}, "run_times": ["rev-vdW-DF2 relaxation of a molecule in VASP, with the learned potential PET-MAD-S choosing the steps, 4 runs (37 atoms): 345 to 493 s each on 32 vCPUs (AMD EPYC, Intel Xeon).", "single points of a molecule in VASP, in rev-vdW-DF2, optB88-vdW, BEEF-vdW (37 atoms): 361 s on 32 vCPUs (AMD EPYC).", "single points of a molecule in VASP, in r²SCAN+rVV10 (37 atoms): 386 s on 32 vCPUs (Intel Xeon).", "rev-vdW-DF2 relaxation of a molecule in VASP, with the learned potential PET-MAD-S choosing the steps (2 atoms): 160 s on 8 vCPUs (AMD EPYC).", "single points of a molecule in VASP, in rev-vdW-DF2, optB88-vdW, BEEF-vdW (2 atoms): 206 s on 8 vCPUs (AMD EPYC).", "single points of a molecule in VASP, in r²SCAN+rVV10 (2 atoms): 183 s on 8 vCPUs (AMD EPYC).", "search over packings with the learned potential PET-MAD-S and D3 (100 atoms): 542 s on 32 vCPUs (AMD EPYC).", "rev-vdW-DF2 relaxation in VASP, with the learned potential PET-MAD-S choosing the steps, 10 runs (52 to 100 atoms): 1,008 to 4,848 s each on 32 vCPUs (AMD EPYC, Intel Xeon).", "rev-vdW-DF2 relaxation in VASP, with the learned potential PET-MAD-S choosing the steps, 7 runs (16 to 28 atoms): 543 to 1,316 s each on 16 vCPUs (AMD EPYC).", "single points in VASP, in rev-vdW-DF2, optB88-vdW, BEEF-vdW, 4 runs (52 to 100 atoms): 1,435 to 3,030 s each on 32 vCPUs (AMD EPYC, Intel Xeon).", "single points in VASP, in r²SCAN+rVV10, 6 runs (16 to 100 atoms): 1,221 to 3,112 s each on 32 vCPUs (AMD EPYC, Intel Xeon).", "single points in VASP, in rev-vdW-DF2, with spin, 3 runs (52 to 100 atoms): 589 to 1,349 s each on 32 vCPUs (AMD EPYC, Intel Xeon).", "single points in VASP, in rev-vdW-DF2, optB88-vdW, BEEF-vdW, 4 runs (16 to 28 atoms): 1,623 to 3,507 s each on 16 vCPUs (AMD EPYC, Intel Xeon).", "search over packings with the learned potential PET-MAD-S and D3, 2 runs (52 to 56 atoms): 184 to 274 s each on 16 vCPUs (Intel Xeon)."]}